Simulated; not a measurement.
{"material": "Fm-3m Al(110) on P3₁21 BaZnO₂(01-12)", "family": "metals on semiconductors and insulators", "design": {"substrate": "BaZnO2", "film": "Al", "fit": 1}, "method": "One abrupt interface between two stoichiometric slabs in vacuum, at 0 K, with the film strained to the substrate. Indices are on the axes of each space group's standard setting. Each crystal was relaxed beforehand in r²SCAN+rVV10 in VASP. The learned potential PET-MAD ranked its faces and endings, and with D3 chose the arrangement, and but for magnetic metals and some other magnets set the film's thinning and inner displacements and each slab's far face, which DFT holds as they are. r²SCAN+rVV10 in our DFT code (PAW, 480 eV, dipole correction) relaxed up to 6 Å on each side of the interface, and the same atoms of each slab alone, for up to three pairs of endings. The values are those of the pair with the highest work of separation less the cost of its two cuts, which is the potential's less what the bare slabs gain in DFT. Band edges are those of the unstrained bulk crystals in HSE06, plus any spin–orbit shift from r²SCAN in VASP, lined up by the atoms' potentials in each slab's middle, and followed to the interface along any field there.", "check_against_measurements": {"summary": "The barriers were compared with published measurements on 249 pairs, whatever face was measured and with a pair's two barriers related by its measured gap, and were 0.45 eV off for electrons and 0.53 for holes (root mean square), with the largest misses on wide gaps. Their differences between two substrates under one metal beat predicting none, though for electrons only narrowly without the gaps of over 5 eV, but those between two metals on one substrate didn't: they were 0.44 eV off against 0.38, though 70% of those measured at 0.2 eV or more had the right sign. The works were compared with those of 62 pairs, mostly from liquid drops on ceramics or glass and then raised by 28% (the median by which the solid metals' calculated surface energies exceed their liquids' measured surface tensions), and were 0.76 J/m² too high on average, most of all on nitrides, SiC and diamond, and their differences were worse than predicting none (1.04 against 0.54 J/m²). The dipole is unchecked. Where two metals' barriers were calculated to differ by 0.65 eV or more, the measured difference was typically a third of that, so a ranking of metals is the calculation's, and may not hold in real contacts. The 25 electron barriers that were calculated at 0.6 eV or less, with 1.5 eV or more for holes, were 0.5 eV too low on average. About a fifth of the library was added after this comparison: most of its magnets, ordered alloys and semimetals, every crystal of over 24 atoms, and those with Pr, Nd or a noble gas. Eleven electron barriers with those metals, seven of them Cr's, were then 0.77 eV off, or 0.43 without Cr on BN, which was 2.2 eV too low. Three more were stopped unfinished.", "properties": {"electron barrier": {"bar": "missed, with an error in a change of substrate of 0.63 eV, against a bar of 0.40 and 1.31 for predicting no change", "least_change_taken_as_resolved": "0.65 eV"}, "hole barrier": {"bar": "missed, with an error in a change of substrate of 0.80 eV, against a bar of 0.40 and 1.71 for predicting no change", "least_change_taken_as_resolved": "0.8 eV"}}, "failed": {"a barrier's change between two metals on one substrate": "an error of 0.44 eV, against a bar of 0.40 and 0.38 for predicting no change", "work of separation": "an error in a change of 1.04 J/m², against a bar of 0.45 and 0.54 for predicting no change"}}, "known_limit": "Against measurements of liquid metals on crystals with a gap, this method's works of separation did worse than predicting no change. They are those of ideal, clean faces, and can be many times the measured ones, above all on diamond, SiC and nitrides.", "warnings": ["Nothing tests how far the two crystals would react in time, or whether this interface could be grown. Other faces, endings or oxygen contents can give very different values."], "caution": "Some of these results are doubtful; see the notes after them.", "substrate": {"formula": "BaZnO2", "space_group": "P3_121", "lattice_lengths_A": [5.863, 5.863, 6.701], "face": "(01-12)", "cells_in_the_ending": 1, "outer_planes_before_relaxing": "O, O at 0.3 Å, Ba₃Zn₂O at 1.2 Å, ZnO at 1.5 Å (the cut goes through a plane of O₂, and leaves it partly filled, with O)", "on_the_relaxed_bare_face": "each element's outermost atom lies at a depth of 0.0 Å for O, 0.8 Å for Ba and 1.1 Å for Zn", "hse06_gap_eV": 3.98, "r2scan_rvv10_gap_without_spin_orbit_coupling_eV": 2.82, "spin_orbit_coupling_included": true, "bare_ionisation_energy_eV": 5.97, "bare_electron_affinity_eV": 1.99}, "film": {"formula": "Al", "space_group": "Fm-3m", "lattice_lengths_A": [3.978, 3.978, 3.978], "face": "(110)", "cells_in_the_ending": 1, "outer_planes_before_relaxing": "Al, Al at 1.4 Å, Al at 2.8 Å", "note": "The lattice lengths are the unstrained crystal's, and the bare levels the strained film's.", "bare_work_function_eV": 4.3}, "fit": "6 cells of Al(110) on 1 of BaZnO₂(01-12), with [1-10] along [2-1-10], in 71.3 Å² and 138 atoms; the film is strained by +4.2% and +1.9% in the plane and −1.9% along its normal", "values": {"electron_barrier_eV": 1.71, "hole_barrier_eV": 2.27, "work_of_separation_J_per_m2": 1.76, "shortest_distance_across_A": 1.71, "interface_dipole_eV": 0.6}, "standard_errors": {}, "definitions": {"electron_barrier_eV": "The substrate's conduction edge less the Fermi level.", "hole_barrier_eV": "The Fermi level less the substrate's valence edge.", "work_of_separation_J_per_m2": "The energy to part the interface into two relaxed slabs, with the film still strained.", "shortest_distance_across_A": "The shortest distance between an atom of the substrate and one of the film.", "interface_dipole_eV": "How far joining raises the film's levels against the substrate's, from where a common vacuum level puts them."}, "search": ["the learned potential PET-MAD, with D3's dispersion, relaxed 32 placings, and has a work of separation of 1.75 J/m² for this one", "BaZnO₂ ends, before relaxing and in one cell of its face, in O, O at 0.3 Å, Ba₃Zn₂O at 1.2 Å, ZnO at 1.5 Å (the cut goes through a plane of O₂, and leaves it partly filled, with O)"], "other_endings": [], "bonding": "shortest distance across 1.71 Å (Al–O, the film's atom first); contacts within 1.17 times their covalent radii and 0.7 Å of both atoms' shortest: Al–O 2.8 per nm² at 1.71–1.74 Å, Al–Zn 2.8 per nm² at 2.65–2.71 Å, Al–Ba 2.8 per nm² at 3.78–3.81 Å", "structure": {"cell_A": [[5.863, 0.0, 0.0], [0.0, 12.166, 0.0], [0.0, 0.0, 44.8]], "symbols": "O O Zn O Ba Ba Zn Ba O Zn O O O O Zn O Ba Ba Zn Ba O Zn O O O O Zn O Ba Ba Zn Ba O Zn O O O O Zn O Ba Ba Zn Ba O Zn O O O O Zn O Ba Ba Zn Ba O Zn O O O O Zn O Ba Ba Zn Ba O Zn O O O O Zn O Ba Ba Zn Ba O Zn O O Al Al Al Al Al Al Al Al Al Al Al Al Al Al Al Al Al Al Al Al Al Al Al Al Al Al Al Al Al Al Al Al Al Al Al Al Al Al Al Al Al Al Al Al Al Al Al Al Al Al Al Al Al Al", "substrate_atoms": 84, "positions_from_the_learned_potential_A": [[5.49, 4.65, 6.71], [2.18, 8.6, 7.03], [3.78, 8.88, 7.79], [4.27, 2.1, 7.8], [0.95, 2.71, 7.5], [0.94, 6.5, 7.61], [3.62, 0.43, 8.02], [0.9, 10.53, 7.84], [4.14, 10.84, 7.99], [4.16, 4.15, 7.87], [2.49, 4.56, 8.69], [5.13, 8.23, 8.88], [1.94, 0.64, 9.08], [5.36, 4.19, 9.71], [1.23, 4.69, 10.27], [1.28, 10.14, 10.41], [3.9, 10.46, 10.64], [3.81, 2.37, 10.51], [0.51, 8.39, 10.48], [3.97, 6.27, 10.5], [1.33, 6.69, 10.61], [1.19, 12.14, 10.71], [5.35, 0.36, 11.48], [2.12, 3.97, 11.81], [5.04, 8.65, 12.01], [2.42, 0.03, 12.35], [4.15, 0.46, 13.07], [4.26, 5.89, 13.16], [1.01, 6.25, 13.26], [0.9, 10.25, 13.29], [3.43, 4.17, 13.29], [1.01, 2.09, 13.33], [4.26, 2.44, 13.43], [4.15, 7.88, 13.52], [2.42, 8.31, 14.24], [5.04, 11.86, 14.58], [2.11, 4.41, 14.81], [5.35, 7.96, 15.14], [1.22, 8.39, 15.86], [1.33, 1.66, 15.96], [3.94, 2.01, 16.06], [3.84, 6.01, 16.09], [0.5, 12.1, 16.09], [3.94, 10.02, 16.13], [1.33, 10.37, 16.23], [1.22, 3.64, 16.32], [5.35, 4.07, 17.04], [2.11, 7.62, 17.38], [5.04, 0.17, 17.6], [2.42, 3.72, 17.94], [4.15, 4.15, 18.66], [4.26, 9.59, 18.75], [1.01, 9.94, 18.85], [0.9, 1.78, 18.89], [3.43, 7.86, 18.89], [1.01, 5.78, 18.92], [4.26, 6.14, 19.02], [4.15, 11.57, 19.12], [2.42, 12.0, 19.84], [5.04, 3.38, 20.17], [2.12, 8.07, 20.38], [5.37, 11.69, 20.69], [1.21, 12.06, 21.47], [1.3, 5.32, 21.6], [3.95, 5.72, 21.65], [3.81, 9.79, 21.67], [0.46, 3.61, 21.71], [3.91, 1.56, 21.69], [1.29, 1.89, 21.82], [1.2, 7.34, 21.87], [5.34, 7.79, 22.51], [2.0, 11.37, 23.09], [5.04, 3.82, 23.28], [2.45, 7.4, 23.47], [4.13, 7.96, 24.16], [4.25, 1.11, 24.23], [1.03, 1.32, 24.37], [0.99, 5.41, 24.41], [3.61, 11.55, 24.77], [1.02, 9.4, 24.5], [4.37, 9.91, 24.26], [4.25, 2.98, 24.85], [2.38, 3.4, 25.34], [5.37, 7.23, 25.44], [2.38, 11.45, 38.09], [3.85, 9.42, 36.85], [2.38, 7.4, 35.38], [3.85, 9.42, 34.04], [2.38, 11.45, 32.64], [3.85, 9.44, 31.25], [2.38, 11.45, 29.88], [3.86, 9.42, 28.46], [2.39, 11.47, 27.16], [2.38, 7.39, 38.09], [3.85, 5.37, 36.85], [2.38, 3.34, 35.38], [3.85, 5.37, 34.04], [2.38, 7.4, 32.64], [3.86, 5.36, 31.26], [2.38, 7.4, 29.97], [3.82, 5.33, 28.5], [2.38, 7.38, 27.36], [2.38, 3.34, 38.09], [3.85, 1.31, 36.85], [2.38, 11.45, 35.38], [3.85, 1.31, 34.04], [2.38, 3.34, 32.64], [3.85, 1.31, 31.24], [2.37, 3.34, 29.92], [3.83, 1.34, 28.46], [2.37, 3.36, 27.09], [5.31, 11.45, 38.09], [0.92, 9.42, 36.85], [5.31, 7.4, 35.38], [0.92, 9.42, 34.04], [5.32, 11.45, 32.64], [0.92, 9.44, 31.25], [5.33, 11.46, 29.93], [0.9, 9.41, 28.43], [5.3, 11.47, 27.26], [5.31, 7.39, 38.09], [0.92, 5.37, 36.85], [5.31, 3.34, 35.38], [0.92, 5.37, 34.04], [5.32, 7.4, 32.64], [0.91, 5.36, 31.26], [5.32, 7.39, 29.92], [0.9, 5.34, 28.46], [5.21, 7.34, 27.15], [5.31, 3.34, 38.09], [0.92, 1.31, 36.85], [5.31, 11.45, 35.38], [0.92, 1.31, 34.04], [5.32, 3.34, 32.64], [0.92, 1.3, 31.24], [5.31, 3.32, 29.91], [0.93, 1.35, 28.42], [5.3, 3.35, 27.22]], "relaxed_positions_A": [[5.49, 4.65, 6.71], [2.18, 8.6, 7.03], [3.78, 8.88, 7.79], [4.27, 2.1, 7.8], [0.95, 2.71, 7.5], [0.94, 6.5, 7.61], [3.62, 0.43, 8.02], [0.9, 10.53, 7.84], [4.14, 10.84, 7.99], [4.16, 4.15, 7.87], [2.49, 4.56, 8.69], [5.13, 8.23, 8.88], [1.94, 0.64, 9.08], [5.36, 4.19, 9.71], [1.23, 4.69, 10.27], [1.28, 10.14, 10.41], [3.9, 10.46, 10.64], [3.81, 2.37, 10.51], [0.51, 8.39, 10.48], [3.97, 6.27, 10.5], [1.33, 6.69, 10.61], [1.19, 12.14, 10.71], [5.35, 0.36, 11.48], [2.12, 3.97, 11.81], [5.04, 8.65, 12.01], [2.42, 0.03, 12.35], [4.15, 0.46, 13.07], [4.26, 5.89, 13.16], [1.01, 6.25, 13.26], [0.9, 10.25, 13.29], [3.43, 4.17, 13.29], [1.01, 2.09, 13.33], [4.26, 2.44, 13.43], [4.15, 7.88, 13.52], [2.42, 8.31, 14.24], [5.04, 11.86, 14.58], [2.11, 4.41, 14.81], [5.35, 7.96, 15.14], [1.22, 8.39, 15.86], [1.33, 1.66, 15.96], [3.94, 2.01, 16.06], [3.84, 6.01, 16.09], [0.5, 12.1, 16.09], [3.94, 10.02, 16.13], [1.33, 10.37, 16.23], [1.22, 3.64, 16.32], [5.35, 4.07, 17.04], [2.11, 7.62, 17.38], [5.04, 0.17, 17.6], [2.42, 3.72, 17.94], [4.15, 4.15, 18.66], [4.26, 9.59, 18.75], [1.01, 9.94, 18.85], [0.9, 1.78, 18.89], [3.43, 7.86, 18.89], [1.01, 5.78, 18.92], [4.26, 6.14, 19.02], [4.15, 11.57, 19.12], [2.42, 12.0, 19.84], [5.04, 3.38, 20.17], [2.11, 8.08, 20.37], [5.37, 11.67, 20.7], [1.21, 12.06, 21.47], [1.31, 5.32, 21.58], [3.95, 5.71, 21.65], [3.81, 9.76, 21.66], [0.47, 3.61, 21.7], [3.92, 1.55, 21.68], [1.3, 1.89, 21.8], [1.2, 7.33, 21.86], [5.34, 7.76, 22.53], [2.04, 11.39, 23.07], [5.04, 3.82, 23.27], [2.45, 7.41, 23.46], [4.12, 7.94, 24.18], [4.24, 1.12, 24.21], [1.03, 1.34, 24.35], [0.97, 5.44, 24.41], [3.61, 11.55, 24.7], [1.02, 9.41, 24.45], [4.36, 9.89, 24.24], [4.22, 2.99, 24.83], [2.36, 3.41, 25.36], [5.37, 7.27, 25.48], [2.39, 11.46, 38.16], [3.85, 9.43, 36.91], [2.39, 7.4, 35.44], [3.85, 9.43, 34.11], [2.39, 11.46, 32.71], [3.86, 9.45, 31.34], [2.38, 11.47, 29.9], [3.86, 9.44, 28.51], [2.41, 11.48, 27.13], [2.39, 7.4, 38.16], [3.85, 5.38, 36.91], [2.39, 3.35, 35.44], [3.85, 5.38, 34.11], [2.39, 7.4, 32.71], [3.87, 5.37, 31.34], [2.38, 7.41, 30.01], [3.84, 5.35, 28.54], [2.38, 7.4, 27.35], [2.39, 3.35, 38.16], [3.85, 1.32, 36.91], [2.39, 11.46, 35.44], [3.85, 1.32, 34.11], [2.39, 3.35, 32.71], [3.84, 1.32, 31.33], [2.37, 3.34, 29.96], [3.83, 1.34, 28.5], [2.38, 3.38, 27.1], [5.32, 11.46, 38.16], [0.92, 9.43, 36.91], [5.32, 7.4, 35.44], [0.92, 9.43, 34.11], [5.32, 11.46, 32.71], [0.92, 9.44, 31.34], [5.33, 11.48, 29.95], [0.9, 9.44, 28.48], [5.3, 11.49, 27.23], [5.32, 7.4, 38.16], [0.92, 5.38, 36.91], [5.32, 3.35, 35.44], [0.92, 5.38, 34.11], [5.32, 7.4, 32.71], [0.9, 5.37, 31.33], [5.32, 7.4, 29.96], [0.9, 5.36, 28.5], [5.23, 7.37, 27.18], [5.32, 3.35, 38.16], [0.92, 1.32, 36.91], [5.32, 11.46, 35.44], [0.92, 1.32, 34.11], [5.32, 3.35, 32.71], [0.94, 1.31, 31.34], [5.31, 3.33, 29.94], [0.95, 1.34, 28.46], [5.31, 3.35, 27.22]], "largest_force_eV_per_A": 0.034}, "notes_on_the_results": {"warnings": ["BaZnO₂'s bare levels, and so the dipole, are those of its partly filled plane, and may be far from a real surface's. So may the line-up, where the crystals hardly bond."]}, "run_times": ["structure search with the learned potential PET-MAD and D3 (138 atoms): 223 s on 16 vCPUs (Intel Xeon).", "r²SCAN+rVV10 potentials and edges of a bulk crystal in our DFT code (12 atoms): 10 s on 16 vCPUs (Intel Xeon).", "HSE06 band edges of a bulk crystal in our DFT code (12 atoms): 13 s on 16 vCPUs (AMD EPYC).", "r²SCAN+rVV10 relaxation of a slab in our DFT code, 3 runs (54 to 138 atoms): 80 to 323 s each on 16 vCPUs (AMD EPYC, Intel Xeon).", "r²SCAN+rVV10 single point of a slab in our DFT code, 3 runs (54 to 138 atoms): 53 to 264 s each on 16 vCPUs (AMD EPYC, Intel Xeon)."]}